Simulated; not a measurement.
{"material": "amorphous Al₅₇Si₃₄Sc₉ oxide", "family": "silicate, aluminate and oxynitride glasses", "design": {"Al": 57, "Mg": 0, "Sr": 0, "La": 0, "Y": 0, "Sc": 9, "Ta": 0, "Ti": 0, "nitrogen": 0}, "nominal_atomic_percent": {"Al": 21.35, "Si": 12.73, "Sc": 3.37, "O": 62.55}, "method": "One small cell of this glass, which a learned potential quenched from the melt. r²SCAN in the DFT code relaxed the atoms without spin, in a cell whose volume the potential had set, and HSE06 was run on the result. A gap lies between a cell's highest filled and lowest empty levels at Γ, so tail and defect states count. The formation energy is from the elements' crystals and O₂ and N₂ molecules, with no correction. The quench is many orders of magnitude faster than any real melt's, and the glass has no hydrogen or pores, so a deposited film may be denser or lighter. This composition may crystallise or unmix when it is really melted.", "check_against_measurements": "None of these values has been checked against measurements.", "atoms_in_the_cell": {"Al": 17, "O": 50, "Sc": 3, "Si": 10}, "shows_crystalline_order": false, "formation_energy_ev_per_atom": -3.107, "r2scan_gap_ev": 4.495, "hse06_gap_ev": 5.831, "relaxation": {"converged": true, "steps": 10, "energy_change_ev": -0.071, "largest_force_left_ev_per_angstrom": 0.011}, "structure_from_the_learned_potential": {"cubic_cell_side_angstrom": 10.056, "positions_angstrom": {"Al": [[1.61, 1.424, 3.701], [4.659, 1.52, 7.486], [2.432, 1.353, 0.556], [5.037, 6.383, 0.327], [6.951, 9.503, 7.28], [4.25, 3.264, 9.71], [2.667, 8.73, 0.619], [6.529, 2.394, 1.998], [1.942, 0.62, 8.092], [0.703, 5.228, 7.336], [4.618, 7.604, 6.003], [2.301, 9.769, 5.66], [7.159, 9.342, 1.978], [9.562, 1.055, 6.112], [6.878, 1.61, 9.623], [4.33, 0.308, 2.902], [3.157, 6.43, 8.621]], "O": [[6.458, 3.678, 4.711], [9.241, 6.786, 2.258], [8.314, 7.364, 4.634], [0.955, 2.524, 9.911], [5.081, 3.244, 7.997], [3.573, 0.062, 1.353], [1.814, 4.412, 6.289], [3.076, 0.455, 4.1], [0.787, 7.988, 3.947], [0.449, 1.624, 7.592], [1.308, 7.757, 1.05], [1.259, 9.239, 7.12], [8.605, 9.25, 2.908], [8.674, 2.259, 5.261], [2.288, 5.723, 4.072], [1.578, 3.221, 3.845], [6.131, 0.704, 8.322], [5.173, 6.875, 4.542], [9.659, 6.411, 6.558], [5.586, 8.876, 6.504], [5.903, 2.916, 0.412], [1.817, 9.925, 9.663], [3.192, 3.002, 1.102], [5.34, 6.384, 1.985], [0.833, 0.642, 5.038], [3.196, 0.662, 6.846], [6.511, 6.13, 9.376], [6.935, 0.836, 1.213], [9.206, 6.953, 9.719], [5.314, 1.611, 5.836], [8.582, 9.796, 6.66], [4.058, 5.109, 9.55], [1.312, 1.405, 2.027], [9.756, 4.122, 8.163], [5.581, 9.015, 2.901], [7.934, 3.049, 2.758], [3.803, 7.599, 9.844], [3.316, 7.795, 2.859], [7.74, 8.23, 8.269], [4.271, 6.417, 7.253], [3.907, 3.686, 4.791], [8.447, 2.101, 9.196], [5.262, 1.876, 3.198], [0.723, 5.168, 0.934], [1.493, 6.501, 8.257], [2.918, 8.062, 5.374], [8.815, 4.795, 4.642], [3.426, 1.738, 9.013], [7.118, 5.755, 6.489], [7.0, 8.172, 0.736]], "Sc": [[5.76, 5.073, 7.652], [9.853, 8.116, 7.685], [1.349, 3.497, 1.651]], "Si": [[9.268, 7.895, 3.436], [5.186, 2.692, 4.706], [2.258, 7.33, 4.032], [0.173, 6.654, 0.969], [9.879, 2.655, 8.768], [8.039, 3.393, 4.342], [2.39, 4.262, 4.818], [8.381, 6.055, 5.571], [4.946, 7.443, 3.093], [7.609, 7.343, 9.589]]}}, "structure_relaxed_by_dft": {"cubic_cell_side_angstrom": 10.056, "positions_angstrom": {"Al": [[1.599, 1.426, 3.687], [4.654, 1.529, 7.489], [2.421, 1.368, 0.552], [5.045, 6.398, 0.319], [6.945, 9.51, 7.272], [4.256, 3.265, 9.707], [2.672, 8.744, 0.591], [6.531, 2.382, 2.013], [1.929, 0.637, 8.077], [0.687, 5.223, 7.34], [4.642, 7.577, 5.994], [2.295, 9.773, 5.655], [7.184, 9.344, 1.997], [9.561, 1.069, 6.117], [6.865, 1.603, 9.623], [4.327, 0.294, 2.898], [3.173, 6.405, 8.608]], "O": [[6.426, 3.695, 4.722], [9.26, 6.784, 2.241], [8.308, 7.352, 4.614], [0.947, 2.544, 9.908], [5.115, 3.247, 8.005], [3.58, 0.074, 1.338], [1.782, 4.375, 6.294], [3.068, 0.451, 4.091], [0.796, 7.979, 3.943], [0.448, 1.646, 7.593], [1.302, 7.792, 1.032], [1.244, 9.244, 7.11], [8.627, 9.257, 2.933], [8.622, 2.254, 5.303], [2.286, 5.72, 4.098], [1.547, 3.227, 3.831], [6.118, 0.692, 8.322], [5.16, 6.843, 4.523], [9.661, 6.422, 6.546], [5.611, 8.858, 6.462], [5.896, 2.901, 0.431], [1.819, 9.946, 9.646], [3.189, 3.024, 1.096], [5.357, 6.383, 1.977], [0.828, 0.653, 5.037], [3.193, 0.655, 6.849], [6.531, 6.143, 9.394], [6.948, 0.832, 1.228], [9.224, 6.958, 9.704], [5.332, 1.609, 5.847], [8.599, 9.789, 6.675], [4.103, 5.111, 9.53], [1.315, 1.406, 2.017], [9.715, 4.131, 8.164], [5.587, 9.001, 2.902], [7.929, 3.028, 2.792], [3.807, 7.6, 9.82], [3.315, 7.79, 2.857], [7.733, 8.247, 8.279], [4.288, 6.385, 7.238], [3.871, 3.647, 4.818], [8.434, 2.087, 9.184], [5.253, 1.873, 3.204], [0.787, 5.196, 0.918], [1.514, 6.469, 8.25], [2.93, 8.062, 5.385], [8.797, 4.776, 4.67], [3.413, 1.767, 9.004], [7.109, 5.8, 6.497], [7.048, 8.169, 0.76]], "Sc": [[5.788, 5.07, 7.688], [9.817, 8.153, 7.665], [1.346, 3.506, 1.645]], "Si": [[9.278, 7.881, 3.427], [5.17, 2.687, 4.723], [2.271, 7.326, 4.048], [0.195, 6.658, 0.952], [9.869, 2.662, 8.77], [8.001, 3.387, 4.375], [2.361, 4.245, 4.822], [8.376, 6.052, 5.572], [4.936, 7.433, 3.085], [7.632, 7.35, 9.601]]}}, "run_times": ["a learned potential's quench at 7 K/ps in LAMMPS, 4 melts to a run, 4 runs (398 to 403 atoms): 3,480 to 5,229 s each on 4 vCPUs (AMD EPYC, Intel Xeon).", "a learned potential's quench of 6 small cells in LAMMPS (80 atoms): 255 s on 4 vCPUs (AMD EPYC).", "r²SCAN relaxation, 6 runs (80 to 83 atoms): 16 to 35 s each on 16 vCPUs (AMD EPYC).", "r²SCAN single point, 6 runs (80 to 83 atoms): 5 to 15 s each on 16 vCPUs (AMD EPYC, Intel Xeon).", "HSE06 single point, 6 runs (80 to 83 atoms): 10 to 22 s each on 16 vCPUs (AMD EPYC, Intel Xeon)."]}